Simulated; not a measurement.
{"series": "Core-level shifts of the host's atoms around a guest on a site of Zr next to P on a site of Si in zircon, ZrSiO₄", "what_changes": "the guest and the charge, and with them at times the shape or the kind of site", "about": "These values are gathered from the members' own records, and the series may have further members that aren't given here. A pair of members is compared in the methods that have both. The methods disagree on it if two put it in opposite orders, each by more than any stated margin, and it's otherwise too close to tell if one is within that margin. Signs are counted likewise. A percentage is null where the mean size is within the margin. Agreement between methods doesn't show that they're right.", "quantities": [{"quantity": "the O 1s shift of any O that is bonded to H, or else of the defect's own O, or else of the one whose bonds it changes most, or if our count of bonds finds none, of the one within 5.5 Å that has the largest initial-state shift, against its own site in the perfect crystal (or, if it's on none, the mean of the sites), in eV", "methods_and_checks": ["Each is a ΔSCF shift in VASP, with a whole core hole, on r²SCAN's structure in a cell of 180 sites, and is positive for a higher binding energy. A small v is a vacancy. This method missed its lab check: r²SCAN's shifts of hosts' atoms were a mean 56% off those measured for the same bonds at surfaces, at interfaces and in films, mostly too large at charged defects and too small at neutral ones, and its shifts of guests were 89% off. That of Si–H in silicon had the wrong sign, and no metal's line was checked."], "members": [{"member": "La_Zr–P_Si(-2)", "note": "The O is on or near a site of its own, 1.5 Å from the nearest part of the defect, and has 1 P at 1.57 Å, 1 Zr at 2.25 Å and 1 La at 2.35 Å.", "r²SCAN": -0.46, "HSE06": -0.49, "PBEsol": -0.46}, {"member": "La_Zr–P_Si(0)", "note": "The O is on or near a site of its own, 1.5 Å from the nearest part of the defect, and has 1 P at 1.53 Å, 1 Zr at 2.26 Å and 1 La at 2.51 Å. Another O's initial-state shift in r²SCAN is the other way, -0.49 eV against this one's +0.60.", "r²SCAN": 0.87, "HSE06": 0.87, "PBEsol": 0.8}], "agreement": {"margin": 0.1, "all methods": {"on_each_member's_sign": {"agree": 2, "disagree": 0}, "on_each_pair's_order": {"agree": 1, "disagree": 0}}, "HSE06 against r²SCAN": {"on_each_member's_sign": {"agree": 2, "disagree": 0}, "on_each_pair's_order": {"agree": 1, "disagree": 0}, "mean_difference": -0.015, "mean_absolute_difference_as_percent_of_the_mean_size": 2.3, "mean_absolute_difference_in_changes_between_members_as_percent_of_their_mean_size": 2.3}, "PBEsol against r²SCAN": {"on_each_member's_sign": {"agree": 2, "disagree": 0}, "on_each_pair's_order": {"agree": 1, "disagree": 0}, "mean_difference": -0.035, "mean_absolute_difference_as_percent_of_the_mean_size": 5.3, "mean_absolute_difference_in_changes_between_members_as_percent_of_their_mean_size": 5.3}}}]}